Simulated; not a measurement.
{"material": "P-3m1 Ag₂F(01-11) on F-43m BN(110)", "family": "metals on semiconductors and insulators", "design": {"substrate": "BN F-43m", "film": "Ag2F", "fit": 1}, "method": "One abrupt interface between two stoichiometric slabs in vacuum, at 0 K, with the film strained to the substrate. Indices are on the axes of each space group's standard setting. Each crystal was relaxed beforehand in r²SCAN+rVV10 in VASP. The learned potential PET-MAD ranked its faces and endings, and with D3 chose the arrangement, and but for magnetic metals and some other magnets set the film's thinning and inner displacements and each slab's far face, which DFT holds as they are. r²SCAN+rVV10 in our DFT code (PAW, 480 eV, dipole correction) relaxed up to 6 Å on each side of the interface, and the same atoms of each slab alone, for up to three pairs of endings. The values are those of the pair with the highest work of separation less the cost of its two cuts, which is the potential's less what the bare slabs gain in DFT. Band edges are those of the unstrained bulk crystals in HSE06, plus any spin–orbit shift from r²SCAN in VASP, lined up by the atoms' potentials in each slab's middle, and followed to the interface along any field there.", "check_against_measurements": {"summary": "The barriers were compared with published measurements on 249 pairs, whatever face was measured and with a pair's two barriers related by its measured gap, and were 0.45 eV off for electrons and 0.53 for holes (root mean square), with the largest misses on wide gaps. Their differences between two substrates under one metal beat predicting none, though for electrons only narrowly without the gaps of over 5 eV, but those between two metals on one substrate didn't: they were 0.44 eV off against 0.38, though 70% of those measured at 0.2 eV or more had the right sign. The works were compared with those of 62 pairs, mostly from liquid drops on ceramics or glass and then raised by 28% (the median by which the solid metals' calculated surface energies exceed their liquids' measured surface tensions), and were 0.76 J/m² too high on average, most of all on nitrides, SiC and diamond, and their differences were worse than predicting none (1.04 against 0.54 J/m²). The dipole is unchecked. Where two metals' barriers were calculated to differ by 0.65 eV or more, the measured difference was typically a third of that, so a ranking of metals is the calculation's, and may not hold in real contacts. The 25 electron barriers that were calculated at 0.6 eV or less, with 1.5 eV or more for holes, were 0.5 eV too low on average. About a fifth of the library was added after this comparison: most of its magnets, ordered alloys and semimetals, every crystal of over 24 atoms, and those with Pr, Nd or a noble gas. Eleven electron barriers with those metals, seven of them Cr's, were then 0.77 eV off, or 0.43 without Cr on BN, which was 2.2 eV too low. Three more were stopped unfinished.", "properties": {"electron barrier": {"bar": "missed, with an error in a change of substrate of 0.63 eV, against a bar of 0.40 and 1.31 for predicting no change", "least_change_taken_as_resolved": "0.65 eV"}, "hole barrier": {"bar": "missed, with an error in a change of substrate of 0.80 eV, against a bar of 0.40 and 1.71 for predicting no change", "least_change_taken_as_resolved": "0.8 eV"}}, "failed": {"a barrier's change between two metals on one substrate": "an error of 0.44 eV, against a bar of 0.40 and 0.38 for predicting no change", "work of separation": "an error in a change of 1.04 J/m², against a bar of 0.45 and 0.54 for predicting no change"}}, "known_limit": "Against measurements of liquid metals on crystals with a gap, this method's works of separation did worse than predicting no change. They are those of ideal, clean faces, and can be many times the measured ones, above all on diamond, SiC and nitrides. Our DFT code often warns that a k-mesh, which is shifted off Γ, lacks the crystal's symmetry. For 107 bulk crystals with that warning, the HSE06 gaps were within 0.1 eV of VASP's. Its effect on the slabs is untested.", "warnings": ["Nothing tests how far the two crystals would react in time, or whether this interface could be grown. Other faces, endings or oxygen contents can give very different values."], "caution": "Some of these results are doubtful; see the notes after them.", "substrate": {"formula": "BN", "space_group": "F-43m", "lattice_lengths_A": [3.611, 3.611, 3.611], "face": "(110)", "cells_in_the_ending": 1, "outer_planes_before_relaxing": "BN, BN at 1.3 Å, BN at 2.6 Å", "on_the_relaxed_bare_face": "each element's outermost atom lies at a depth of 0.0 Å for N and 0.2 Å for B", "hse06_gap_eV": 5.79, "r2scan_rvv10_gap_without_spin_orbit_coupling_eV": 4.96, "spin_orbit_coupling_included": false, "bare_ionisation_energy_eV": 7.96, "bare_electron_affinity_eV": 2.17}, "film": {"formula": "Ag2F", "space_group": "P-3m1", "lattice_lengths_A": [2.97, 2.97, 5.714], "face": "(01-11)", "cells_in_the_ending": 1, "outer_planes_before_relaxing": "Ag₂F, Ag₂F at 2.4 Å", "on_the_relaxed_bare_face": "each element's outermost atom lies at a depth of 0.0 Å for F and 0.2 Å for Ag", "note": "The lattice lengths are the unstrained crystal's, and the bare levels the strained film's.", "bare_work_function_eV": 4.75}, "fit": "3 cells of Ag₂F(01-11) on 6 of BN(110), with [10-1-1] along [1-1-4], in 55.3 Å² and 177 atoms; the film is strained by −0.2% and −0.7% in the plane and +0.8% along its normal", "values": {"electron_barrier_eV": 2.68, "hole_barrier_eV": 3.11, "work_of_separation_J_per_m2": 0.96, "shortest_distance_across_A": 1.44, "interface_dipole_eV": -0.1}, "standard_errors": {}, "definitions": {"electron_barrier_eV": "The substrate's conduction edge less the Fermi level.", "hole_barrier_eV": "The Fermi level less the substrate's valence edge.", "work_of_separation_J_per_m2": "The energy to part the interface into two relaxed slabs, with the film still strained.", "shortest_distance_across_A": "The shortest distance between an atom of the substrate and one of the film.", "interface_dipole_eV": "How far joining raises the film's levels against the substrate's, from where a common vacuum level puts them."}, "search": ["the learned potential PET-MAD, with D3's dispersion, relaxed 32 placings, and has a work of separation of 1.07 J/m² for this one", "BN ends, before relaxing and in one cell of its face, in BN, BN at 1.3 Å, BN at 2.6 Å", "Ag₂F ends, before relaxing and in one cell of its face, in Ag₂F, Ag₂F at 2.4 Å"], "other_endings": [], "bonding": "shortest distance across 1.44 Å (F–B, the film's atom first); contacts within 1.17 times their covalent radii and 0.7 Å of both atoms' shortest: F–B 1.8 per nm² at 1.44 Å", "structure": {"cell_A": [[2.553, 7.221, 0.0], [-7.659, 0.0, 0.0], [0.0, 0.0, 38.4]], "symbols": "B N B N B N B N B N B N B N B N B N B N B N B N B N B N B N B N B N B N B N B N B N B N B N B N B N B N B N B N B N B N B N B N B N B N B N B N B N B N B N B N B N B N B N B N B N B N B N B N B N B N B N B N B N B N B N B N B N B N B N B N B N B N B N B N B N B N Ag F Ag Ag F Ag Ag F Ag Ag F Ag Ag F Ag Ag F Ag Ag F Ag Ag F Ag Ag F Ag Ag F Ag Ag F Ag Ag F Ag Ag F Ag Ag F Ag Ag F Ag", "substrate_atoms": 132, "positions_from_the_learned_potential_A": [[-5.11, 3.42, 7.03], [-3.83, 2.76, 6.82], [-3.83, 1.8, 8.04], [-5.11, 0.92, 8.06], [-2.55, 7.22, 9.38], [-3.83, 2.71, 9.36], [-3.83, 1.81, 10.63], [-5.11, 0.9, 10.63], [-5.11, 3.61, 11.91], [-3.83, 2.71, 11.91], [-3.83, 1.81, 13.18], [-5.11, 0.9, 13.18], [-5.11, 0.0, 14.46], [-3.83, 2.71, 14.46], [-3.83, 1.81, 15.74], [-5.11, 0.9, 15.74], [-2.55, 7.21, 16.98], [-3.83, 2.71, 17.01], [-3.83, 1.81, 18.31], [-5.11, 0.93, 18.29], [-2.56, 7.06, 19.3], [-3.84, 2.72, 19.56], [-5.11, 7.03, 7.03], [-3.83, 6.38, 6.82], [-3.83, 5.41, 8.04], [-5.11, 4.53, 8.06], [-5.11, 3.61, 9.38], [-3.83, 6.32, 9.36], [-3.83, 5.42, 10.63], [-5.11, 4.51, 10.63], [-5.11, 7.22, 11.91], [-3.83, 6.32, 11.91], [-3.83, 5.42, 13.18], [-5.11, 4.51, 13.18], [-5.11, 3.61, 14.46], [-3.83, 6.32, 14.46], [-3.83, 5.42, 15.74], [-5.11, 4.51, 15.74], [-5.1, 3.61, 16.99], [-3.83, 6.31, 17.0], [-3.82, 5.41, 18.31], [-5.1, 4.52, 18.33], [-5.1, 3.41, 19.36], [-3.83, 6.4, 19.52], [-2.55, 3.42, 7.03], [-1.28, 2.76, 6.82], [-1.28, 1.8, 8.04], [-2.55, 0.92, 8.06], [0.0, 7.22, 9.38], [-1.28, 2.71, 9.36], [-1.28, 1.81, 10.63], [-2.55, 0.9, 10.63], [-2.55, 3.61, 11.91], [-1.28, 2.71, 11.91], [-1.28, 1.81, 13.18], [-2.55, 0.9, 13.18], [-2.55, 0.0, 14.46], [-1.28, 2.71, 14.46], [-1.28, 1.81, 15.74], [-2.55, 0.9, 15.74], [-0.0, 7.22, 16.99], [-1.28, 2.71, 17.01], [-1.28, 1.82, 18.32], [-2.55, 0.93, 18.3], [-0.0, 7.07, 19.32], [-1.26, 2.75, 19.52], [-2.55, 7.03, 7.03], [-1.28, 6.38, 6.82], [-1.28, 5.41, 8.04], [-2.55, 4.53, 8.06], [-2.55, 3.61, 9.38], [-1.28, 6.32, 9.36], [-1.28, 5.42, 10.63], [-2.55, 4.51, 10.63], [-2.55, 7.22, 11.91], [-1.28, 6.32, 11.91], [-1.28, 5.42, 13.18], [-2.55, 4.51, 13.18], [-2.55, 3.61, 14.46], [-1.28, 6.32, 14.46], [-1.28, 5.42, 15.74], [-2.55, 4.51, 15.74], [-2.55, 3.62, 17.01], [-1.28, 6.32, 17.01], [-1.29, 5.4, 18.31], [-2.56, 4.53, 18.32], [-2.55, 3.54, 19.58], [-1.28, 6.41, 19.55], [-0.0, 3.42, 7.03], [-6.38, 2.76, 6.82], [-6.38, 1.8, 8.04], [-0.0, 0.92, 8.06], [-5.11, 7.22, 9.38], [-6.38, 2.71, 9.36], [-6.38, 1.81, 10.63], [0.0, 0.9, 10.63], [-0.0, 3.61, 11.91], [-6.38, 2.71, 11.91], [-6.38, 1.81, 13.18], [0.0, 0.9, 13.18], [-7.66, 0.0, 14.46], [-6.38, 2.71, 14.46], [-6.38, 1.81, 15.74], [-0.0, 0.9, 15.74], [-5.11, 7.21, 16.98], [-6.38, 2.71, 17.01], [-6.38, 1.8, 18.29], [-0.0, 0.93, 18.3], [-5.1, 7.06, 19.32], [-6.38, 2.73, 19.57], [-0.0, 7.03, 7.03], [1.28, 6.38, 6.82], [1.28, 5.41, 8.04], [-0.0, 4.53, 8.06], [0.0, 3.61, 9.38], [1.28, 6.32, 9.36], [1.28, 5.42, 10.63], [0.0, 4.51, 10.63], [0.0, 7.22, 11.91], [1.28, 6.32, 11.91], [1.28, 5.42, 13.18], [0.0, 4.51, 13.18], [0.0, 3.61, 14.46], [1.28, 6.32, 14.46], [1.28, 5.42, 15.74], [0.0, 4.51, 15.74], [-0.0, 3.61, 16.99], [1.28, 6.31, 17.02], [1.28, 5.4, 18.32], [0.0, 4.53, 18.32], [-0.01, 3.41, 19.34], [1.28, 6.4, 19.56], [-0.68, 1.85, 31.41], [-5.92, 1.76, 31.58], [-5.21, 4.06, 31.35], [-6.7, 1.21, 29.09], [-6.01, 3.5, 29.01], [-3.55, 3.42, 28.98], [0.94, 3.03, 26.73], [-4.27, 2.92, 26.68], [-3.52, 5.21, 26.62], [-4.97, 2.39, 24.32], [-4.21, 4.7, 24.37], [-0.13, 2.18, 24.28], [-5.04, 4.2, 22.09], [-4.31, 6.42, 22.16], [-6.21, 1.61, 21.85], [-4.09, 6.67, 31.41], [-1.66, 6.58, 31.58], [-3.51, 1.66, 31.35], [-2.45, 6.02, 29.09], [-4.31, 1.1, 29.01], [-1.85, 1.01, 28.98], [-5.02, 0.62, 26.73], [-2.57, 0.51, 26.68], [-1.82, 2.8, 26.62], [-3.26, 0.04, 24.31], [-2.56, 2.4, 24.28], [-3.51, 7.06, 24.27], [-3.41, 1.74, 21.85], [-2.58, 4.26, 20.84], [-1.88, 6.36, 21.93], [-2.39, 4.26, 31.41], [0.04, 4.17, 31.58], [0.75, 6.47, 31.35], [-0.75, 3.61, 29.09], [-0.05, 5.91, 29.01], [-5.26, 5.83, 28.98], [-0.77, 5.44, 26.73], [1.69, 5.32, 26.68], [-0.11, 0.39, 26.62], [0.96, 4.8, 24.38], [1.68, 7.1, 24.42], [-1.82, 4.66, 24.27], [0.92, 6.48, 22.02], [-1.02, 1.55, 22.07], [-0.24, 3.9, 22.0]], "relaxed_positions_A": [[-5.11, 3.42, 7.03], [-3.83, 2.76, 6.82], [-3.83, 1.8, 8.04], [-5.11, 0.92, 8.06], [-2.55, 7.22, 9.38], [-3.83, 2.71, 9.36], [-3.83, 1.81, 10.63], [-5.11, 0.9, 10.63], [-5.11, 3.61, 11.91], [-3.83, 2.71, 11.91], [-3.83, 1.81, 13.18], [-5.11, 0.9, 13.18], [-5.11, 0.0, 14.46], [-3.83, 2.71, 14.46], [-3.83, 1.81, 15.74], [-5.11, 0.9, 15.74], [-2.56, 7.21, 16.99], [-3.83, 2.7, 17.01], [-3.83, 1.81, 18.33], [-5.11, 0.92, 18.29], [-2.57, 7.06, 19.32], [-3.84, 2.72, 19.56], [-5.11, 7.03, 7.03], [-3.83, 6.38, 6.82], [-3.83, 5.41, 8.04], [-5.11, 4.53, 8.06], [-5.11, 3.61, 9.38], [-3.83, 6.32, 9.36], [-3.83, 5.42, 10.63], [-5.11, 4.51, 10.63], [-5.11, 7.22, 11.91], [-3.83, 6.32, 11.91], [-3.83, 5.42, 13.18], [-5.11, 4.51, 13.18], [-5.11, 3.61, 14.46], [-3.83, 6.32, 14.46], [-3.83, 5.42, 15.74], [-5.11, 4.51, 15.74], [-5.1, 3.6, 17.0], [-3.83, 6.31, 17.0], [-3.82, 5.39, 18.34], [-5.11, 4.52, 18.33], [-5.1, 3.41, 19.37], [-3.84, 6.39, 19.52], [-2.55, 3.42, 7.03], [-1.28, 2.76, 6.82], [-1.28, 1.8, 8.04], [-2.55, 0.92, 8.06], [0.0, 7.22, 9.38], [-1.28, 2.71, 9.36], [-1.28, 1.81, 10.63], [-2.55, 0.9, 10.63], [-2.55, 3.61, 11.91], [-1.28, 2.71, 11.91], [-1.28, 1.81, 13.18], [-2.55, 0.9, 13.18], [-2.55, 0.0, 14.46], [-1.28, 2.71, 14.46], [-1.28, 1.81, 15.74], [-2.55, 0.9, 15.74], [-0.0, 7.21, 17.0], [-1.28, 2.71, 17.0], [-1.28, 1.81, 18.34], [-2.56, 0.92, 18.3], [-0.0, 7.07, 19.33], [-1.26, 2.73, 19.54], [-2.55, 7.03, 7.03], [-1.28, 6.38, 6.82], [-1.28, 5.41, 8.04], [-2.55, 4.53, 8.06], [-2.55, 3.61, 9.38], [-1.28, 6.32, 9.36], [-1.28, 5.42, 10.63], [-2.55, 4.51, 10.63], [-2.55, 7.22, 11.91], [-1.28, 6.32, 11.91], [-1.28, 5.42, 13.18], [-2.55, 4.51, 13.18], [-2.55, 3.61, 14.46], [-1.28, 6.32, 14.46], [-1.28, 5.42, 15.74], [-2.55, 4.51, 15.74], [-2.55, 3.61, 17.03], [-1.28, 6.31, 17.01], [-1.29, 5.39, 18.34], [-2.55, 4.52, 18.32], [-2.55, 3.53, 19.6], [-1.28, 6.4, 19.56], [-0.0, 3.42, 7.03], [-6.38, 2.76, 6.82], [-6.38, 1.8, 8.04], [-0.0, 0.92, 8.06], [-5.11, 7.22, 9.38], [-6.38, 2.71, 9.36], [-6.38, 1.81, 10.63], [0.0, 0.9, 10.63], [0.0, 3.61, 11.91], [-6.38, 2.71, 11.91], [-6.38, 1.81, 13.18], [0.0, 0.9, 13.18], [-7.66, 0.0, 14.46], [-6.38, 2.71, 14.46], [-6.38, 1.81, 15.74], [0.0, 0.9, 15.74], [-5.11, 7.21, 16.99], [-6.38, 2.7, 17.01], [-6.39, 1.78, 18.31], [-0.01, 0.92, 18.29], [-5.1, 7.06, 19.33], [-6.38, 2.72, 19.56], [-0.0, 7.03, 7.03], [1.28, 6.38, 6.82], [1.28, 5.41, 8.04], [-0.0, 4.53, 8.06], [0.0, 3.61, 9.38], [1.28, 6.32, 9.36], [1.28, 5.42, 10.63], [0.0, 4.51, 10.63], [0.0, 7.22, 11.91], [1.28, 6.32, 11.91], [1.28, 5.42, 13.18], [0.0, 4.51, 13.18], [0.0, 3.61, 14.46], [1.28, 6.32, 14.46], [1.28, 5.42, 15.74], [0.0, 4.51, 15.74], [-0.0, 3.6, 17.0], [1.27, 6.31, 17.01], [1.27, 5.4, 18.34], [-0.0, 4.53, 18.34], [-0.01, 3.4, 19.36], [1.27, 6.4, 19.57], [-0.69, 1.83, 31.5], [-5.92, 1.74, 31.67], [-5.21, 4.04, 31.44], [-6.71, 1.18, 29.17], [-6.01, 3.48, 29.1], [-3.56, 3.4, 29.07], [0.93, 3.01, 26.81], [-4.28, 2.89, 26.76], [-3.52, 5.19, 26.71], [-5.0, 2.37, 24.4], [-4.2, 4.69, 24.45], [-0.13, 2.17, 24.37], [-4.99, 4.19, 22.18], [-4.26, 6.43, 22.19], [-6.16, 1.63, 21.94], [-4.09, 6.64, 31.5], [-1.67, 6.55, 31.67], [-3.51, 1.63, 31.44], [-2.45, 6.0, 29.17], [-4.31, 1.07, 29.1], [-1.86, 0.99, 29.07], [-5.03, 0.6, 26.81], [-2.57, 0.49, 26.76], [-1.82, 2.78, 26.71], [-3.26, 0.02, 24.41], [-2.56, 2.38, 24.34], [-3.5, 7.04, 24.36], [-3.37, 1.75, 21.98], [-2.58, 4.25, 20.84], [-1.83, 6.35, 22.04], [-2.39, 4.24, 31.5], [0.03, 4.15, 31.67], [0.74, 6.45, 31.44], [-0.75, 3.59, 29.17], [-0.06, 5.89, 29.1], [-5.26, 5.81, 29.07], [-0.77, 5.42, 26.81], [1.68, 5.3, 26.76], [-0.12, 0.37, 26.71], [0.96, 4.76, 24.48], [1.69, 7.09, 24.49], [-1.8, 4.64, 24.36], [0.95, 6.46, 22.13], [-0.99, 1.54, 22.1], [-0.2, 3.92, 22.1]], "largest_force_eV_per_A": 0.167}, "notes_on_the_results": {"warnings": ["The joined cell has rearranged, moving an atom of F in Ag₂F by 1.2 Å, and another search could end elsewhere."]}, "run_times": ["structure search with the learned potential PET-MAD and D3 (177 atoms): 586 s on 16 vCPUs (AMD EPYC).", "r²SCAN+rVV10 potentials and edges of a bulk crystal in our DFT code (2 atoms): 5 s on 16 vCPUs (AMD EPYC).", "HSE06 band edges of a bulk crystal in our DFT code (2 atoms): 6 s on 16 vCPUs (AMD EPYC).", "r²SCAN+rVV10 relaxation of a slab in our DFT code, 3 runs (45 to 177 atoms): 77 to 487 s each on 16 vCPUs (Intel Xeon).", "r²SCAN+rVV10 single point of a slab in our DFT code, 3 runs (45 to 177 atoms): 114 to 350 s each on 16 vCPUs (Intel Xeon)."]}